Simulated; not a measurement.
{"property": "segregation of a dopant, solute or vacancy to a planar fault", "host": "InP", "host_structure": "zinc-blende", "fault": "coherent twin boundary on (1 1 1)", "guest": "Bi on a site of P, neutral", "series": ["Guests on sites of P at the coherent twin boundary on (1 1 1) in zinc-blende InP"], "definition": "A segregation energy is that of the cell with the guest at a site, less that with it at the reference, 8.2 Å from the fault's middle. A negative one means that the fault binds the guest. The twin is a rotated one, which keeps the crystal's polarity. The record is for this charge alone, which needn't be the stable one.", "method": "r²SCAN in VASP 6.6.1, with plane waves and PAW, in a fixed periodic cell of 240 sites, in which the faults lie 17 Å apart and the guest 14.6 Å from its images. The learned potential PET-MAD, which knows no charge, relaxed 20 starts, with the guest or its neighbours pushed off each site. r²SCAN relaxed every atom, from each ideal site, shaken and without symmetry. It took the PAW files P, In and Bi_d, and our own optimiser moved the atoms. Any Bader charges are critic2's, on VASP's grid, and any moments are within the PAW spheres. The plane waves had a cutoff of 350 eV, with Gaussian smearing of 0.01 eV, and energies are taken to zero width. The k-mesh was 2×2×1, shifted off Γ. Each final structure was run with and without spin, unless it had closed shells and a gap of over 0.4 eV, and the lower state kept. HSE06 and PBEsol repeated the main sites as single points on r²SCAN's structures, at 350 and 350 eV. The structures were scaled by 0.998 for PBEsol, which brings the pure host to that functional's own volume. HSE06 began from r²SCAN's spin, at the one k-point (¼, ¼, ¼) and with a coarser grid for the orbitals, and its energies add r²SCAN's change from those to its own mesh and grid. There is no spin–orbit coupling, and no vibration or temperature. Neighbours are listed out to 3.14 Å, or to 1.22 times the nearest one's distance if that is more. The clean fault's and the perfect crystal's values are from smaller cells, with their own meshes and cutoffs.", "known_errors": "No segregation energy has been checked against a measurement. Wider or longer cells moved ten guests' energies by 0.003 eV (3%) on average, and at most by 0.019. A search with about three times the starts, and harder shakes, changed one of 32 cases drawn at random by over 0.01 eV: an interstitial H, by 0.08. None of those guests had a lone pair. Any checks and tests that are quoted were made in another program, our DFT code, on like cells. On 33 cases in semiconductors, the two programs' segregation energies differed on average by 0.005 eV (2%) in r²SCAN and 0.004 (2%) in HSE06, and at most by 0.04 of 1.5 eV.", "segregation_energy_on_the_site_nearest_the_fault's_middle_eV": {"r2SCAN": -0.009, "HSE06": -0.006, "PBEsol": -0.008}, "agreement": "Every method is within 0.01 of zero.", "sites": [{"height_ang": 1.29, "segregation_energy_eV": {"r2SCAN": -0.009, "HSE06": -0.006, "PBEsol": -0.008}, "r2SCAN": {"without_the_guest": {"stacking": "hexagonal", "neighbours_ang": "3 In at 2.574, 1 In at 2.582"}, "neighbours_ang": "3 In at 2.807, 1 In at 2.818", "move_off_the_site_ang": 0.01, "bader_charge_e": -0.5, "gap_on_a_mesh_that_misses_the_band_edges_eV": 1.67}}, {"height_ang": -2.15, "segregation_energy_eV": {"r2SCAN": 0.001, "HSE06": 0.001, "PBEsol": 0.0}, "r2SCAN": {"without_the_guest": {"stacking": "cubic", "neighbours_ang": "4 In at 2.576"}, "neighbours_ang": "4 In at 2.810", "move_off_the_site_ang": 0.02, "bader_charge_e": -0.5, "gap_on_a_mesh_that_misses_the_band_edges_eV": 1.67}}, {"height_ang": 4.72, "segregation_energy_eV": {"r2SCAN": -0.001}, "r2SCAN": {"without_the_guest": {"stacking": "cubic", "neighbours_ang": "4 In at 2.575"}, "neighbours_ang": "3 In at 2.807, 1 In at 2.811", "move_off_the_site_ang": 0.01, "bader_charge_e": -0.5, "gap_on_a_mesh_that_misses_the_band_edges_eV": 1.68}}, {"height_ang": -5.59, "segregation_energy_eV": {"r2SCAN": 0.0}, "r2SCAN": {"without_the_guest": {"stacking": "cubic", "neighbours_ang": "4 In at 2.575"}, "neighbours_ang": "3 In at 2.806, 1 In at 2.811", "move_off_the_site_ang": 0.01, "bader_charge_e": -0.5, "gap_on_a_mesh_that_misses_the_band_edges_eV": 1.68}}, {"height_ang": 8.15, "role": "the reference", "stands_at_eV": 0.0, "r2SCAN": {"without_the_guest": {"stacking": "cubic", "neighbours_ang": "4 In at 2.575"}, "neighbours_ang": "3 In at 2.807, 1 In at 2.811", "move_off_the_site_ang": 0.01, "bader_charge_e": -0.5, "gap_on_a_mesh_that_misses_the_band_edges_eV": 1.68}}], "change_in_the_fault's_energy_for_each_percent_of_those_sites_mJ_per_m2": {"about": "It's an estimate for dilute guests spread at random, with no segregation. One part sums the energies on the 3 atomic planes of P nearest the fault, and is uncertain by about 0.2, from the reference alone. The other is from the fault's own stress, as each per cent changes the lattice by +0.122%, taken as alike along all axes.", "r2SCAN": 0.1, "its_parts": {"from_the_sites": -0.1, "from_the_lattice": 0.2}}, "relaxation_volume_at_the_reference_from_the_cell's_pressure_r2SCAN_ang3": 19.2, "clean_fault_r2SCAN": {"energy_mJ_per_m2": 8.3, "expansion_along_the_normal_ang": 0.007, "volume_for_each_site_ang3": 26.29}, "perfect_crystal_r2SCAN": {"space_group": "F-43m (216)", "unstrained_cell_to_which_the_indices_refer": {"a_ang": 5.946, "b_ang": 5.946, "c_ang": 5.946, "alpha": 90.0, "beta": 90.0, "gamma": 90.0}, "bulk_modulus_at_fixed_shape_and_sites_GPa": 70, "unstrained_gap_on_its_own_denser_mesh_eV": 0.94}, "structures_r2SCAN": {"about": "The atoms are those nearest the guest, in Å from it, with z along the fault's normal.", "cell_ang": [[12.614, -7.283, 0.0], [0.0, 14.566, 0.0], [0.0, 0.0, 34.347]], "at_a_height_of_1.29_ang": ["Bi 0.000 0.000 0.000", "In 2.285 1.322 0.954", "In 0.001 -2.640 0.954", "In -2.286 1.323 0.953", "In 0.001 0.003 -2.818", "P -2.129 -3.699 0.008", "P 2.131 -3.698 0.009", "P -4.269 0.009 0.009", "P 4.270 0.009 0.009", "P -2.139 3.697 0.008", "P 2.141 3.697 0.009", "P 0.001 -2.466 -3.504", "P 2.139 1.237 -3.504", "P -2.137 1.237 -3.504", "P 0.002 -2.465 3.509", "P -2.136 1.238 3.509", "P 2.138 1.237 3.510"], "at_the_reference": ["Bi 0.000 0.000 0.000", "In 0.000 -2.640 0.951", "In 2.287 1.320 0.952", "In -2.288 1.319 0.952", "In 0.002 0.002 -2.811", "P 4.269 0.001 0.011", "P -2.134 -3.697 0.011", "P -2.136 3.697 0.011", "P 2.137 3.697 0.011", "P 2.133 -3.699 0.011", "P -2.139 -1.234 -3.485", "P -4.271 0.002 0.011", "P 2.141 -1.236 -3.486", "P 0.000 2.473 -3.485", "P 0.000 -2.467 3.509", "P -2.137 1.235 3.510", "P 2.138 1.235 3.510"]}, "run_times": ["r²SCAN relaxation of the perfect crystal, in VASP (2 atoms): 128 s on 16 vCPUs (AMD EPYC).", "r²SCAN relaxation of a fault, with single points of it and of the perfect crystal, in VASP (20 atoms): 197 s on 32 vCPUs (AMD EPYC).", "a search of a guest's sites and forms on the learned potential PET-MAD (240 atoms): 77 s on 16 vCPUs (Intel Xeon).", "r²SCAN runs of the wide cell without a guest, in VASP, 2 runs (240 atoms): 728 to 3,933 s each on 32 vCPUs (AMD EPYC).", "r²SCAN relaxation and single point of a guest at one site, in VASP, 5 runs (240 atoms): 2,125 to 2,972 s each on 32 vCPUs (AMD EPYC).", "HSE06 single points on r²SCAN's structures, in VASP, 3 runs (240 atoms): 4,043 to 7,279 s each on 32 vCPUs (AMD EPYC).", "PBEsol search for the perfect crystal's volume, in VASP (2 atoms): 20 s on 16 vCPUs (AMD EPYC).", "PBEsol single points on r²SCAN's structures, in VASP, 3 runs (240 atoms): 338 to 542 s each on 32 vCPUs (AMD EPYC, Intel Xeon)."]}